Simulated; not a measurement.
{"formula": "CaI2·6H2O", "space_group": "P321", "property": "band gap", "method": {"name": "HSE06, without phonons or spin–orbit coupling, but for the values that name the coupling", "program": "dft", "known_error": "In our tests on crystals other than halides to which it gave 4 to 6 eV, HSE06 missed 14 measured band gaps by 0.4 eV on average, nearly always too narrow, and 28 edges of absorption by as much, either way."}, "notes": ["The change that spin–orbit coupling makes to the gap is from HSE06 made self-consistent with it."], "structure": {"cell": {"a": 8.418, "c": 4.054}, "sites": [["Ca", "1a", 0, 0, 0], ["O", "3e", 0.2859, 0, 0], ["O", "3f", 0.8067, 0, 0.5], ["H", "6g", 0.092, 0.4023, 0.0955], ["H", "6g", 0.1043, 0.7874, 0.5293], ["I", "2d", "1/3", "2/3", 0.4522]], "relaxed_in": "r²SCAN+rVV10", "starting_structure": "a guess, made by putting other elements into another crystal's structure, and relaxing or resizing it with learned potentials"}, "values": {"band_gap_eV": 4.34, "gap_type": "direct", "valence_top_at": "Γ", "conduction_bottom_at": "Γ", "least_direct_gap_eV": 4.34, "band_gap_with_spin_orbit_eV": 4.23, "least_direct_gap_with_spin_orbit_eV": 4.23}, "ground_state": {"method": "r²SCAN+rVV10", "program": "dft", "energy_above_hull_meV_per_atom": 0, "band_gap_eV": 3.68, "band_gap_with_spin_orbit_eV": 3.59, "magnetic_order": "none"}, "run_times": {"this_property": ["HSE06 single point with band energies (21 atoms, 36 k-points, bands at 1 k-point): 19 s on 16 vCPUs (Intel Xeon).", "HSE06 single point (21 atoms, 16 k-points): 9 s on 16 vCPUs (Intel Xeon).", "HSE06+SOC single point (21 atoms, 16 k-points): 90 s on 16 vCPUs (Intel Xeon).", "Together these used 31 vCPU-minutes."]}}